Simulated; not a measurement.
{"formula": "Ba3Ge4As6", "space_group": "P2_1/m", "property": "orbital make-up of the electronic states", "method": {"name": "r²SCAN+rVV10, with Löwdin's projections of the states", "program": "our DFT code", "known_error": "In our tests on 61 crystals, our DFT code and VASP agreed within 0.05 eV on a centre and 1 point on a share nine times in ten, but another choice of orbitals often changes a share by 10 to 60% of itself, and typically moves a centre by 0.1 eV, or by 0.3 for an early metal's d and 0.7 for a metal's p."}, "notes": ["Our DFT code projects the states on free atoms' orbitals, made orthogonal by Löwdin's method, and our own script averages over energy, so counts and shares are approximate.", "A shell's centre is the mean energy of the middle 80% of its filled states, over all its element's atoms, and its marks are the means around their 10% and 90% points. Its count includes its share of the bonds, so a formally empty shell has one too.", "Energies are from the valence-band top, and states are counted down to −17 eV. A shell may have gaps between its marks, so its centre is a mean and needn't be a level. Weight in a distant band can pull a mark far out, and the centre too.", "The shares of the highest filled and the lowest empty state are means over any states that are degenerate with them. Those within 0.3 eV can differ, since a flatter band nearby can outweigh that state.", "The rest of the states lies in shells that aren't named, such as most elements' outer s, or in no orbital, as between the atoms. Most metals' empty p shells aren't projected on, so their neighbours' counts and shares take in part of that weight.", "The empty d shell of Ba is projected on for the shares, and not for the counts.", "The d shell of Ba is wide enough to take in part of the neighbours' states, so its weight in the filled states can be too high.", "These states are calculated without spin–orbit coupling, which would split Ba 5p."], "caution": "The crystal's structure or ground state is in some doubt; see the notes after the results.", "values": {"filled_shells": {"Ba 5p": {"electrons_per_atom": 6.0, "centre_eV": -13.68, "lower_mark_eV": -14.1, "upper_mark_eV": -12.8}, "Ge 4s": {"electrons_per_atom": 1.3, "centre_eV": -9.26, "lower_mark_eV": -12.8, "upper_mark_eV": -5.3}, "Ge 4p": {"electrons_per_atom": 2.5, "centre_eV": null, "lower_mark_eV": null, "upper_mark_eV": -1.7}, "As 4s": {"electrons_per_atom": 1.7, "centre_eV": -10.35, "lower_mark_eV": -12.8, "upper_mark_eV": -5.4}, "As 4p": {"electrons_per_atom": 4.0, "centre_eV": -2.36, "lower_mark_eV": -6.2, "upper_mark_eV": -0.8}}, "shares_within_0.3_eV_of_the_valence_band_top_percent": {"As 4p": 90, "Ba 5d": 5, "Ge 4p": 2, "As 4s": 1, "Ge 4s": 1, "the rest": 3}, "shares_within_0.3_eV_of_the_conduction_band_bottom_percent": {"Ba 5d": 24, "As 4p": 24, "Ge 4p": 20, "Ge 4s": 19, "As 4s": 6, "the rest": 7}, "shares_of_the_highest_filled_state_percent": {"As 4p": 93, "Ge 4p": 2, "Ge 4s": 1, "Ba 5d": 1, "the rest": 2}, "shares_of_the_lowest_empty_state_percent": {"Ge 4s": 22, "As 4p": 22, "Ba 5d": 20, "Ge 4p": 20, "As 4s": 7, "the rest": 8}}, "structure": {"cell": {"a": 7.963, "b": 7.505, "c": 12.033, "beta": 99.57}, "sites": [["Ba", "2e", 0.0043, 0.25, 0.0202], ["Ba", "2e", 0.4136, 0.25, 0.6506], ["Ba", "2e", 0.9064, 0.25, 0.6347], ["Ge", "2e", 0.3195, 0.25, 0.3003], ["Ge", "2e", 0.8308, 0.25, 0.302], ["Ge", "4f", 0.4768, 0.576, 0.9088], ["As", "2e", 0.1086, 0.25, 0.4263], ["As", "2e", 0.6032, 0.25, 0.421], ["As", "4f", 0.1958, 0.0137, 0.8174], ["As", "4f", 0.2868, 0.5136, 0.1814]], "relaxed_in": "r²SCAN+rVV10", "starting_structure": "a guess, made by putting other elements into another crystal's structure, and relaxing or resizing it with learned potentials"}, "ground_state": {"method": "r²SCAN+rVV10", "program": "our DFT code", "energy_above_hull_meV_per_atom": 6, "magnetic_order": "none"}, "notes_on_the_results": {"notes": ["Part of Ge 4p lies far down, among the s bands, which pull its lower mark down to −11.1 eV, and can pull its centre too, which comes out at −4.53 eV, so neither is given as a value.", "The highest energy at which Ba 5p holds most of the states is −13.16 eV, with no empty range between that and the next filled states.", "The remaining notes are on the crystal's structure and ground state.", "In r²SCAN+rVV10, a gap as narrow as this crystal's is often half the real one, or less."]}, "run_times": {"this_property": ["Our DFT code, r²SCAN+rVV10 single point with density of states, 2 runs (26 atoms, 48 k-points, 280-point k-mesh for the density of states): 3.0 to 3.3 min each on 16 vCPUs (Intel Xeon).", "Of these, the runs added for the analysis of the shells (methods run: r²SCAN+rVV10) used 47 vCPU-minutes.", "Of these, the runs added for the analysis of the band edges (methods run: r²SCAN+rVV10) used 53 vCPU-minutes.", "A calculation may also rest on runs that weren't added for it."]}}